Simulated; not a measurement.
{"series": "Wet etching by two HF, with 3 further water molecules: Si–NHSiH₃, with NH₂ or OSiH₃ on the centre", "what_changes": "the number of OSiH₃ groups on the centre", "about": "These values are gathered from the members' own records, and the series may have further members that aren't given here. A pair of members is compared in the methods that have both. The methods disagree on it if two put it in opposite orders, each by more than any stated margin, and it's otherwise too close to tell if one is within that margin. Signs are counted likewise. A percentage is null where the mean size is within the margin. Agreement between methods doesn't show that they're right.", "quantities": [{"quantity": "the free-energy barrier at 25 °C, in kJ/mol, as the largest rise from the separate reactants, their complex or an intermediate", "methods_and_checks": ["Each cluster is a free molecule, whose name gives the bond that breaks after a dash, or as atoms 1 and 2 of its SMILES, and one step's rate isn't a film's etch rate. The functionals' values are def2-TZVPD single points by PySCF 2.15.1, in SMD water unless another continuum is named, on B3LYP-D4's structures, which a learned potential proposed, and with B3LYP-D4's vibrations. Any CCSD(T) is Psi4 1.11's DLPNO, with MP2's correction to the basis limit and ωB97M-V's solvation. The separate reactants are the cluster alone, and the etchant with its waters, each at 1 mol/L but for water, which is pure. Every method's barrier is along the path whose top is the lowest found by ωB97M-V, though it may start from a minimum beside that path, and every method's highest free energy is on that same path, which needn't be the lowest by the other methods. These calculations missed their check against measurements. ωB97M-V's barriers are 13 kJ/mol (17%) off on average for molecules in water, and order 49 of 53 clearly different pairs rightly, but its differences are about as far off as the measured ones are large. Against films' etch rates it's 27 kJ/mol (30%) off for Si, Ge and their compounds, and 44 (54%) too low for metals' oxides. It orders only 24 of 35 clear pairs of films rightly, and wrongly makes nitride faster than silica in dilute HF, and Ge slower than Si in H₂O₂.", "The etchant's parts start together, and the cost of bringing them together from a dilute bath is left out."]}, {"quantity": "the path's highest free energy above the separate reactants at 25 °C, in kJ/mol", "methods_and_checks": ["Each cluster is a free molecule, whose name gives the bond that breaks after a dash, or as atoms 1 and 2 of its SMILES, and one step's rate isn't a film's etch rate. The functionals' values are def2-TZVPD single points by PySCF 2.15.1, in SMD water unless another continuum is named, on B3LYP-D4's structures, which a learned potential proposed, and with B3LYP-D4's vibrations. Any CCSD(T) is Psi4 1.11's DLPNO, with MP2's correction to the basis limit and ωB97M-V's solvation. The separate reactants are the cluster alone, and the etchant with its waters, each at 1 mol/L but for water, which is pure. Every method's barrier is along the path whose top is the lowest found by ωB97M-V, though it may start from a minimum beside that path, and every method's highest free energy is on that same path, which needn't be the lowest by the other methods. These calculations missed their check against measurements. ωB97M-V's barriers are 13 kJ/mol (17%) off on average for molecules in water, and order 49 of 53 clearly different pairs rightly, but its differences are about as far off as the measured ones are large. Against films' etch rates it's 27 kJ/mol (30%) off for Si, Ge and their compounds, and 44 (54%) too low for metals' oxides. It orders only 24 of 35 clear pairs of films rightly, and wrongly makes nitride faster than silica in dilute HF, and Ge slower than Si in H₂O₂.", "The etchant's parts start together, and the cost of bringing them together from a dilute bath is left out."], "members": [{"member": "Si(NH₂)₃–NHSiH₃", "PBE0-D3(BJ)": 9.8, "r²SCAN-D4": 5.8, "LC-ωPBE-D3(BJ)": 5.8, "ωB97M-V in C-PCM": 11.4}, {"member": "Si(OSiH₃)(NH₂)₂–NHSiH₃", "ωB97M-V": 5.5, "PBE0-D3(BJ)": 9.5, "r²SCAN-D4": 6.6, "LC-ωPBE-D3(BJ)": 4.7, "ωB97M-V in C-PCM": 12.1}, {"member": "Si(OSiH₃)₂(NH₂)–NHSiH₃", "ωB97M-V": 8.2, "PBE0-D3(BJ)": 15.0, "r²SCAN-D4": 7.4, "LC-ωPBE-D3(BJ)": 13.3, "ωB97M-V in C-PCM": 14.0}, {"member": "Si(OSiH₃)₃–NHSiH₃", "ωB97M-V": 46.5, "PBE0-D3(BJ)": 56.6, "r²SCAN-D4": 48.0, "LC-ωPBE-D3(BJ)": 49.0, "ωB97M-V in C-PCM": 52.8}]}]}